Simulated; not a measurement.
{"formula": "FrRhF6", "space_group": "R-3", "property": "effective masses", "method": {"name": "r²SCAN without spin–orbit coupling or phonons, as the bare bands' conductivity masses, averaged over each edge's carriers at 300 K", "program": "The DFT code and BoltzTraP2 26.3.1"}, "notes": ["A carrier's mass is the harmonic mean over directions.", "The distance to the next band is the least at one k-point, among the states within 0.1 eV of the edge.", "Spin–orbit coupling on its heavy atoms can change the masses markedly.", "The moments are held in their order, which a real crystal may have lost at 300 K. Another order, even of nearly the same energy, can halve or double a heavy mass.", "Values are capped at 50 mₑ. A heavier mass is only rough, and the interpolation's noise can make it far too light.", "The remaining notes are on the crystal's structure and ground state.", "Nearly all the compounds of Fr from which the hull is built are copies of like elements' compounds, so a missing competing phase is likelier than usual.", "The magnetic orders were compared without spin–orbit coupling, which is strong on Rh, and can change which is lowest.", "r²SCAN can choose the wrong magnetic order, or give one to a crystal that really has none."], "caution": "Some of these results are doubtful; see the notes after them.", "values": {"electron_mass_mₑ": "over 50", "electron_masses_by_direction_mₑ": {"in the ab plane": "over 50", "along c": "over 50"}, "electron_density_of_states_mass_mₑ": 44, "effective_density_of_conduction_states_at_300_K_per_cm3": 7.4e+21, "distance_to_the_next_conduction_band_of_its_spin_eV": 0.0, "hole_mass_mₑ": "over 50", "hole_masses_by_direction_mₑ": {"in the ab plane": "over 50", "along c": "over 50"}, "hole_density_of_states_mass_mₑ": 32, "effective_density_of_valence_states_at_300_K_per_cm3": 4.5e+21, "distance_to_the_next_valence_band_of_its_spin_eV": 0.57}, "structure": {"cell": {"a": 7.91, "c": 8.081}, "sites": [["Fr", "3a", 0, 0, 0], ["Rh", "3b", 0, 0, 0.5], ["F", "18f", 0.0422, 0.2114, 0.6325]], "relaxed_in": "r²SCAN", "starting_structure": "a guess, made by putting other elements into another crystal's structure, with its cell estimated from like compounds, by learned potentials and a fit to DFT's volumes"}, "ground_state": {"method": "r²SCAN", "program": "dft", "energy_above_hull_meV_per_atom": 0, "magnetic_order": "antiferromagnetic"}, "notes_on_the_results": {"notes": ["Electrons: 170 mₑ in the ab plane and 340 along c, with a harmonic mean of 200. Their density-of-states mass, with all bands and valleys, is 44.4 mₑ. At the edge's own wavevector, the next band of its spin lies 0.02 eV higher. Among the states within 0.1 eV of the edge, that vertical distance falls to zero.", "Holes: 400 mₑ in the ab plane and 130 along c, with a harmonic mean of 230. Their density-of-states mass, with all bands and valleys, is 31.8 mₑ. At the edge's own wavevector, the next band of its spin lies 0.57 eV lower. Among the states within 0.1 eV of the edge, that vertical distance is no smaller.", "The gap of these bands, 0.40 eV, is well under HSE06's, 2.06, so their edges may be other states than the real ones, or have other shapes.", "The magnetic cell is twice as large as the crystal's primitive cell. That folds the bands, so the next band can be the same one, brought from another wavevector.", "The remaining notes are on the crystal's structure and ground state.", "Without a U, the gap in r²SCAN of a compound with moments on an open d shell can be several times too narrow."], "on_the_method": {"known_error": "We have no test on magnets or on bands as narrow as its electrons' and holes', whose masses depend strongly on the functional, and whose real carriers often hop as small polarons."}}, "run_times": {"this_property": ["r²SCAN single point with band energies, 4 runs (16 atoms, 162 k-points, spin-polarised): from 21 s (bands at 40 k-points) to 82 s (bands at 320 k-points) on 16 vCPUs, summing to 2.8 min.", "BoltzTraP2, band interpolation and Boltzmann transport (16 atoms, 6 bands, 30 irreducible k-points): 5 s on 4 vCPUs (Intel Xeon).", "Together these used 46 vCPU-minutes."]}}